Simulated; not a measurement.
{"material": "Cmcm Ta₃N₅(110) on P3₁21 GeO₂(10-10)", "family": "junctions of semiconductors and insulators", "design": {"substrate": "GeO2 P3_121", "film": "Ta3N5", "fit": 1}, "method": "One abrupt interface between two stoichiometric slabs in vacuum, at 0 K, with the film strained to the substrate. Indices are on the axes of each space group's standard setting. Each crystal was relaxed beforehand in r²SCAN+rVV10 in VASP. The learned potential PET-MAD ranked its faces and endings, and with D3 chose the arrangement, and but for magnetic metals and some other magnets set the film's thinning and inner displacements and each slab's far face, which DFT holds as they are. r²SCAN+rVV10 in our DFT code (PAW, 480 eV, dipole correction) relaxed up to 6 Å on each side of the interface, and the same atoms of each slab alone, for up to three pairs of endings. The values are those of the pair with the highest work of separation less the cost of its two cuts, which is the potential's less what the bare slabs gain in DFT. That pair's bare substrate is then looked up in a table, made once beforehand, of the slabs that this library's calculations relaxed for the same cut of that face. The lowest in the same cell and on the same k-mesh is taken, unless one on another mesh, or in a smaller cell that tiles this one, is clearly lower. Any with more paired anions is passed over. The table's slab is run as it stands, in this cell and on this k-mesh, and here it's 0.50 J/m² lower than the search's own. So the work of separation, the substrate's bare levels and the dipole are that slab's. The bare film is the search's own, and may not be its lowest. The field that carries the joined cell's band edges to the interface is still fitted with the search's own slab. Band edges are those of the unstrained bulk crystals in HSE06, plus any spin–orbit shift, lined up by the atoms' potentials in each slab's middle, and followed to the interface along any field there. The spin–orbit shifts of GeO₂ and Ta₃N₅ are from r²SCAN in VASP.", "check_against_measurements": {"summary": "The valence offsets were compared with published measurements on 103 pairs, whatever face was measured, and the conduction offsets on 40, many of them derived from measured gaps. They were 0.91 and 0.93 eV off (root mean square). Half of the valence offsets were within 0.38 eV, but 19 missed by over 1 eV, and the worst by 3.9 eV. Sorted afterwards, those with a face that is said to be made neutral by a partly filled plane, or with a warning of a field, did no better than predicting no change, and those with a gap of over 6 eV were about 1.2 eV off. The work and the dipole are unchecked. About a fifth of the library was added after this comparison: most of its magnets, ordered alloys and semimetals, every crystal of over 24 atoms, and those with Pr, Nd or a noble gas.", "properties": {"valence offset": {"bar": "missed, with a mean error in a change of 0.92 eV, against a bar of 0.35 and 1.76 for predicting no change", "least_change_taken_as_resolved": "0.95 eV"}, "conduction offset": {"bar": "missed, with a mean error in a change of 0.70 eV, against a bar of 0.35 and 1.42 for predicting no change", "least_change_taken_as_resolved": "0.95 eV"}}}, "known_limit": "Our DFT code often warns that a k-mesh, which is shifted off Γ, lacks the crystal's symmetry. For 107 bulk crystals with that warning, the HSE06 gaps were within 0.1 eV of VASP's. Its effect on the slabs is untested.", "warnings": ["Nothing tests how far the two crystals would react in time, or whether this interface could be grown. Other faces, endings or oxygen contents can give very different values."], "caution": "Some of these results are doubtful; see the notes after them.", "substrate": {"formula": "GeO2", "space_group": "P3_121", "lattice_lengths_A": [4.927, 4.927, 5.651], "face": "(10-10)", "cells_in_the_ending": 1, "outer_planes_before_relaxing": "O, GeO at 0.5 Å, GeO at 1.2 Å, O at 1.6 Å", "on_the_relaxed_bare_face": "each element's outermost atom lies at a depth of 0.0 Å for O and 0.6 Å for Ge", "hse06_gap_eV": 5.43, "r2scan_rvv10_gap_without_spin_orbit_coupling_eV": 4.14, "spin_orbit_coupling_included": true, "bare_ionisation_energy_eV": 9.72, "bare_electron_affinity_eV": 4.28}, "film": {"formula": "Ta3N5", "space_group": "Cmcm", "lattice_lengths_A": [3.874, 10.24, 10.272], "face": "(110)", "cells_in_the_ending": 1, "outer_planes_before_relaxing": "N₃, Ta₃ at 0.6 Å, N₂ at 0.9 Å, N₂ at 1.3 Å", "on_the_relaxed_bare_face": "each element's outermost atom lies at a depth of 0.0 Å for N and 0.6 Å for Ta", "note": "The lattice lengths are the unstrained crystal's, and the bare levels the strained film's.", "hse06_gap_eV": 2.23, "r2scan_rvv10_gap_without_spin_orbit_coupling_eV": 1.58, "spin_orbit_coupling_included": true, "bare_ionisation_energy_eV": 6.36, "bare_electron_affinity_eV": 4.14}, "fit": "1 cell of Ta₃N₅(110) on 2 of GeO₂(10-10), with [1-10] along [0001], in 55.7 Å² and 202 atoms; the film is strained by +3.2% and −4.1% in the plane and +0.1% along its normal", "values": {"valence_offset_eV": 2.38, "conduction_offset_eV": -0.82, "work_of_separation_J_per_m2": 1.91, "shortest_distance_across_A": 1.83, "interface_dipole_eV": -0.97, "alignment": "straddling (type I), with the lower conduction edge in Ta₃N₅ and the higher valence edge in Ta₃N₅"}, "standard_errors": {}, "definitions": {"valence_offset_eV": "The film's valence edge less the substrate's.", "conduction_offset_eV": "The film's conduction edge less the substrate's.", "work_of_separation_J_per_m2": "The energy to part the interface into two relaxed slabs, with the film still strained.", "shortest_distance_across_A": "The shortest distance between an atom of the substrate and one of the film.", "interface_dipole_eV": "How far joining raises the film's levels against the substrate's, from where a common vacuum level puts them."}, "search": ["the learned potential PET-MAD, with D3's dispersion, relaxed 64 placings of 2 pairs of endings, and has a work of separation of 2.35 J/m² for this one, against its own bare slabs", "GeO₂ ends, before relaxing and in one cell of its face, in O, GeO at 0.5 Å, GeO at 1.2 Å, O at 1.6 Å", "Ta₃N₅ ends, before relaxing and in one cell of its face, in N₃, Ta₃ at 0.6 Å, N₂ at 0.9 Å, N₂ at 1.3 Å"], "other_endings": ["with GeO₂ ending in O, Ge at 0.4 Å, O at 0.7 Å, O at 1.7 Å, the search's own cells rank 1.23 J/m² behind in the same DFT, and that pair was taken no further"], "bonding": "shortest distance across 1.83 Å (N–Ge, the film's atom first); contacts within 1.17 times their covalent radii and 0.7 Å of both atoms' shortest: N–Ge 3.6 per nm² at 1.83–1.84 Å, Ta–O 3.6 per nm² at 1.90–1.91 Å", "structure": {"cell_A": [[0.0, 5.651, 0.0], [-9.855, 0.0, 0.0], [0.0, 0.0, 60.48]], "symbols": "O Ge O O O Ge Ge O O O Ge O O O Ge Ge O O O Ge O O O Ge Ge O O O Ge O O O Ge Ge O O O Ge O O O Ge Ge O O O Ge O O O Ge Ge O O O Ge O O O Ge Ge O O O Ge O O O Ge Ge O O O Ge O O O Ge Ge O O O Ge O O O Ge Ge O O N N N Ta Ta Ta N N N N Ta Ta Ta N N N N N N Ta Ta Ta N N N N Ta Ta Ta N N N N N N Ta Ta Ta N N N N Ta Ta Ta N N N N N N Ta Ta Ta N N N N Ta Ta Ta N N N N N N Ta Ta Ta N N N N Ta Ta Ta N N N N N N Ta Ta Ta N N N N Ta Ta Ta N N N N N N Ta Ta Ta N N N N Ta Ta Ta N N N", "substrate_atoms": 90, "positions_from_the_learned_potential_A": [[-1.48, 0.46, 7.78], [-5.7, 1.81, 8.68], [-0.93, 3.27, 7.75], [-4.05, 1.37, 9.03], [-3.2, 4.32, 9.16], [-1.56, 4.6, 8.68], [-4.01, 5.58, 10.04], [-0.7, 4.97, 10.2], [-1.46, 2.23, 10.22], [-3.31, 0.4, 11.55], [-2.27, 1.8, 11.7], [-3.22, 3.22, 12.04], [-1.17, 1.4, 13.0], [-0.56, 4.26, 13.35], [-3.83, 3.77, 13.59], [-1.36, 0.0, 14.04], [-3.02, 5.16, 14.28], [-3.63, 2.37, 14.63], [-0.74, 0.49, 15.6], [-4.66, 1.88, 15.95], [-0.74, 3.28, 16.3], [-3.63, 1.4, 17.27], [-3.02, 4.26, 17.62], [-1.36, 3.77, 17.85], [-3.83, 0.0, 18.31], [-0.56, 5.16, 18.54], [-1.17, 2.37, 18.9], [-3.2, 0.49, 19.86], [-2.2, 1.88, 20.22], [-3.2, 3.28, 20.57], [-1.17, 1.4, 21.53], [-0.56, 4.26, 21.89], [-3.83, 3.77, 22.12], [-1.37, 5.65, 22.55], [-3.02, 5.17, 22.8], [-3.72, 2.44, 23.23], [-0.7, 0.42, 24.11], [-4.74, 1.94, 24.55], [-0.73, 3.19, 24.72], [-3.49, 1.54, 25.73], [-3.07, 4.37, 26.14], [-1.48, 3.66, 26.21], [-3.66, 0.22, 26.88], [-0.63, 4.98, 26.94], [-1.29, 2.24, 27.21], [-6.4, 0.46, 7.78], [-0.78, 1.81, 8.68], [-5.86, 3.27, 7.75], [-8.98, 1.37, 9.03], [-8.13, 4.32, 9.16], [-6.48, 4.6, 8.68], [-8.93, 5.58, 10.04], [-5.63, 4.97, 10.2], [-6.39, 2.23, 10.22], [-8.24, 0.4, 11.55], [-7.2, 1.8, 11.7], [-8.15, 3.22, 12.04], [-6.1, 1.4, 13.0], [-5.49, 4.26, 13.35], [-8.75, 3.77, 13.59], [-6.29, 0.0, 14.04], [-7.95, 5.16, 14.28], [-8.56, 2.37, 14.63], [-5.66, 0.49, 15.6], [-9.59, 1.88, 15.95], [-5.66, 3.28, 16.3], [-8.56, 1.4, 17.27], [-7.95, 4.26, 17.62], [-6.29, 3.77, 17.85], [-8.75, 0.0, 18.31], [-5.49, 5.16, 18.54], [-6.1, 2.37, 18.9], [-8.13, 0.49, 19.86], [-7.13, 1.88, 20.22], [-8.13, 3.28, 20.57], [-6.1, 1.4, 21.53], [-5.49, 4.26, 21.89], [-8.75, 3.77, 22.12], [-6.28, 0.01, 22.57], [-7.93, 5.15, 22.83], [-8.53, 2.36, 23.18], [-5.66, 0.51, 24.12], [-9.54, 1.79, 24.48], [-5.87, 3.22, 25.01], [-8.57, 1.26, 25.85], [-7.78, 4.27, 26.95], [-6.06, 4.03, 26.55], [-8.89, 0.02, 27.06], [-5.4, 5.62, 26.81], [-5.12, 3.03, 27.64], [-7.99, 3.52, 52.73], [-4.49, 3.62, 52.7], [-1.32, 2.87, 52.44], [-6.25, 2.71, 52.16], [-3.16, 2.2, 51.96], [-9.3, 2.18, 51.95], [-7.48, 1.15, 51.61], [-4.97, 1.07, 52.12], [-0.03, 0.16, 51.69], [-2.62, 0.28, 51.36], [-4.42, 5.09, 51.3], [-8.11, 5.06, 51.21], [-1.33, 4.47, 50.98], [-6.25, 3.94, 50.69], [-9.44, 3.26, 50.42], [-3.07, 3.26, 50.41], [-8.04, 5.24, 49.13], [-4.54, 5.28, 49.14], [-1.33, 4.62, 48.9], [-6.26, 4.2, 48.66], [-3.21, 3.54, 48.42], [-9.34, 3.53, 48.41], [-7.55, 2.7, 48.07], [-5.0, 2.7, 48.11], [-0.07, 1.76, 47.85], [-2.63, 1.78, 47.8], [-4.42, 0.94, 47.53], [-8.12, 0.93, 47.53], [-1.34, 0.27, 47.3], [-6.27, 5.49, 47.12], [-9.45, 4.82, 46.87], [-3.09, 4.82, 46.87], [-8.03, 1.05, 45.5], [-4.53, 1.06, 45.5], [-1.35, 0.38, 45.25], [-6.28, 5.61, 45.07], [-3.2, 4.94, 44.84], [-9.35, 4.94, 44.83], [-7.55, 4.11, 44.52], [-4.99, 4.1, 44.56], [-0.07, 3.18, 44.22], [-2.63, 3.2, 44.17], [-4.42, 2.35, 43.9], [-8.12, 2.35, 43.91], [-1.34, 1.68, 43.67], [-6.27, 1.26, 43.49], [-9.45, 0.58, 43.24], [-3.09, 0.58, 43.25], [-8.03, 2.47, 41.87], [-4.53, 2.48, 41.87], [-1.35, 1.8, 41.62], [-6.28, 1.37, 41.44], [-3.2, 0.7, 41.21], [-9.35, 0.71, 41.21], [-7.55, 5.53, 40.89], [-4.99, 5.51, 40.94], [-0.07, 4.59, 40.6], [-2.63, 4.61, 40.55], [-4.42, 3.77, 40.28], [-8.12, 3.76, 40.28], [-1.34, 3.1, 40.05], [-6.27, 2.67, 39.86], [-9.45, 2.0, 39.62], [-3.09, 2.0, 39.62], [-8.03, 3.88, 38.25], [-4.53, 3.89, 38.24], [-1.35, 3.21, 38.0], [-6.28, 2.79, 37.82], [-3.2, 2.12, 37.59], [-9.35, 2.12, 37.58], [-7.55, 1.29, 37.27], [-4.99, 1.28, 37.31], [-0.07, 0.35, 36.97], [-2.63, 0.38, 36.92], [-4.42, 5.18, 36.65], [-8.12, 5.18, 36.66], [-1.34, 4.51, 36.42], [-6.27, 4.09, 36.24], [-9.45, 3.41, 35.99], [-3.09, 3.41, 36.0], [-8.03, 5.3, 34.62], [-4.53, 5.31, 34.62], [-1.35, 4.63, 34.37], [-6.28, 4.2, 34.19], [-3.2, 3.53, 33.96], [-9.35, 3.54, 33.96], [-7.55, 2.69, 33.76], [-5.0, 2.73, 33.59], [-0.08, 1.78, 33.37], [-2.62, 1.76, 33.38], [-4.42, 0.96, 33.0], [-8.14, 0.95, 33.13], [-1.36, 0.28, 32.74], [-6.29, 5.55, 32.65], [-9.47, 4.83, 32.35], [-3.06, 4.83, 32.34], [-8.08, 1.15, 31.15], [-4.48, 1.09, 30.99], [-1.35, 0.45, 30.66], [-6.27, 5.64, 30.61], [-3.21, 5.0, 30.28], [-9.37, 4.96, 30.33], [-7.56, 4.2, 30.04], [-4.99, 4.12, 30.23], [-0.1, 3.23, 29.74], [-2.67, 3.27, 29.55], [-4.56, 2.4, 29.35], [-8.06, 2.27, 29.64], [-1.36, 1.83, 29.07], [-6.37, 1.41, 29.18], [-9.23, 0.77, 28.71], [-3.2, 0.69, 28.6]], "relaxed_positions_A": [[-1.48, 0.46, 7.78], [-5.7, 1.81, 8.68], [-0.93, 3.27, 7.75], [-4.05, 1.37, 9.03], [-3.2, 4.32, 9.16], [-1.56, 4.6, 8.68], [-4.01, 5.58, 10.04], [-0.7, 4.97, 10.2], [-1.46, 2.23, 10.22], [-3.31, 0.4, 11.55], [-2.27, 1.8, 11.7], [-3.22, 3.22, 12.04], [-1.17, 1.4, 13.0], [-0.56, 4.26, 13.35], [-3.83, 3.77, 13.59], [-1.36, 0.0, 14.04], [-3.02, 5.16, 14.28], [-3.63, 2.37, 14.63], [-0.74, 0.49, 15.6], [-4.66, 1.88, 15.95], [-0.74, 3.28, 16.3], [-3.63, 1.4, 17.27], [-3.02, 4.26, 17.62], [-1.36, 3.77, 17.85], [-3.83, 0.0, 18.31], [-0.56, 5.16, 18.54], [-1.17, 2.37, 18.9], [-3.2, 0.49, 19.86], [-2.2, 1.88, 20.22], [-3.2, 3.28, 20.57], [-1.17, 1.4, 21.53], [-0.56, 4.26, 21.89], [-3.83, 3.77, 22.12], [-1.37, 5.64, 22.56], [-3.02, 5.17, 22.8], [-3.71, 2.42, 23.21], [-0.69, 0.41, 24.11], [-4.72, 1.93, 24.54], [-0.73, 3.18, 24.69], [-3.46, 1.53, 25.7], [-3.06, 4.37, 26.13], [-1.47, 3.66, 26.18], [-3.64, 0.23, 26.87], [-0.61, 4.98, 26.9], [-1.27, 2.24, 27.19], [-6.4, 0.46, 7.78], [-0.78, 1.81, 8.68], [-5.86, 3.27, 7.75], [-8.98, 1.37, 9.03], [-8.13, 4.32, 9.16], [-6.48, 4.6, 8.68], [-8.93, 5.58, 10.04], [-5.63, 4.97, 10.2], [-6.39, 2.23, 10.22], [-8.24, 0.4, 11.55], [-7.2, 1.8, 11.7], [-8.15, 3.22, 12.04], [-6.1, 1.4, 13.0], [-5.49, 4.26, 13.35], [-8.75, 3.77, 13.59], [-6.29, 0.0, 14.04], [-7.95, 5.16, 14.28], [-8.56, 2.37, 14.63], [-5.66, 0.49, 15.6], [-9.59, 1.88, 15.95], [-5.66, 3.28, 16.3], [-8.56, 1.4, 17.27], [-7.95, 4.26, 17.62], [-6.29, 3.77, 17.85], [-8.75, 0.0, 18.31], [-5.49, 5.16, 18.54], [-6.1, 2.37, 18.9], [-8.13, 0.49, 19.86], [-7.13, 1.88, 20.22], [-8.13, 3.28, 20.57], [-6.1, 1.4, 21.53], [-5.49, 4.26, 21.89], [-8.75, 3.77, 22.12], [-6.28, 0.01, 22.58], [-7.93, 5.15, 22.82], [-8.52, 2.36, 23.16], [-5.66, 0.51, 24.12], [-9.53, 1.78, 24.47], [-5.84, 3.23, 24.98], [-8.53, 1.25, 25.82], [-7.76, 4.27, 26.93], [-6.04, 4.03, 26.53], [-8.88, 0.02, 27.04], [-5.38, 5.61, 26.81], [-5.1, 3.01, 27.61], [-7.97, 3.57, 52.72], [-4.48, 3.66, 52.68], [-1.31, 2.91, 52.43], [-6.23, 2.75, 52.15], [-3.14, 2.24, 51.95], [-9.29, 2.22, 51.94], [-7.46, 1.19, 51.6], [-4.96, 1.12, 52.11], [-0.01, 0.2, 51.68], [-2.61, 0.32, 51.34], [-4.41, 5.14, 51.28], [-8.1, 5.11, 51.2], [-1.32, 4.52, 50.97], [-6.24, 3.98, 50.67], [-9.42, 3.31, 50.4], [-3.06, 3.3, 50.4], [-8.02, 5.29, 49.12], [-4.52, 5.32, 49.13], [-1.31, 4.66, 48.88], [-6.25, 4.24, 48.65], [-3.19, 3.58, 48.41], [-9.33, 3.58, 48.4], [-7.53, 2.74, 48.05], [-4.98, 2.74, 48.09], [-0.06, 1.8, 47.83], [-2.62, 1.83, 47.78], [-4.41, 0.98, 47.51], [-8.11, 0.98, 47.52], [-1.33, 0.31, 47.28], [-6.26, 5.54, 47.1], [-9.44, 4.86, 46.85], [-3.08, 4.86, 46.86], [-8.02, 1.1, 45.48], [-4.52, 1.11, 45.48], [-1.33, 0.42, 45.23], [-6.26, 5.65, 45.05], [-3.18, 4.98, 44.82], [-9.34, 4.99, 44.82], [-7.54, 4.16, 44.5], [-4.98, 4.14, 44.55], [-0.06, 3.22, 44.21], [-2.62, 3.24, 44.16], [-4.41, 2.39, 43.89], [-8.11, 2.39, 43.89], [-1.33, 1.73, 43.66], [-6.26, 1.3, 43.48], [-9.44, 0.63, 43.23], [-3.08, 0.63, 43.23], [-8.02, 2.51, 41.86], [-4.52, 2.52, 41.85], [-1.33, 1.84, 41.61], [-6.26, 1.42, 41.43], [-3.18, 0.75, 41.2], [-9.34, 0.75, 41.19], [-7.54, 5.57, 40.88], [-4.98, 5.56, 40.92], [-0.06, 4.63, 40.58], [-2.62, 4.66, 40.53], [-4.41, 3.81, 40.26], [-8.11, 3.81, 40.27], [-1.33, 3.14, 40.03], [-6.26, 2.72, 39.85], [-9.44, 2.04, 39.6], [-3.08, 2.04, 39.61], [-8.02, 3.93, 38.23], [-4.52, 3.94, 38.23], [-1.33, 3.25, 37.98], [-6.26, 2.83, 37.8], [-3.18, 2.16, 37.57], [-9.34, 2.17, 37.57], [-7.54, 1.33, 37.25], [-4.98, 1.32, 37.3], [-0.06, 0.4, 36.96], [-2.62, 0.42, 36.91], [-4.41, 5.22, 36.64], [-8.11, 5.22, 36.64], [-1.33, 4.56, 36.41], [-6.26, 4.13, 36.22], [-9.44, 3.45, 35.97], [-3.08, 3.46, 35.98], [-8.02, 5.34, 34.61], [-4.52, 5.35, 34.6], [-1.33, 4.67, 34.36], [-6.26, 4.25, 34.18], [-3.18, 3.58, 33.95], [-9.34, 3.58, 33.94], [-7.54, 2.75, 33.69], [-4.98, 2.77, 33.6], [-0.07, 1.82, 33.36], [-2.6, 1.82, 33.33], [-4.4, 0.99, 32.99], [-8.13, 0.99, 33.11], [-1.34, 0.31, 32.74], [-6.27, 5.61, 32.64], [-9.45, 4.88, 32.34], [-3.07, 4.88, 32.33], [-8.09, 1.15, 31.11], [-4.46, 1.11, 30.97], [-1.34, 0.47, 30.64], [-6.26, 5.66, 30.61], [-3.2, 5.03, 30.28], [-9.35, 4.99, 30.31], [-7.55, 4.21, 30.05], [-4.98, 4.16, 30.18], [-0.08, 3.25, 29.72], [-2.67, 3.27, 29.56], [-4.55, 2.43, 29.34], [-8.05, 2.29, 29.62], [-1.36, 1.86, 29.05], [-6.36, 1.42, 29.18], [-9.22, 0.77, 28.69], [-3.18, 0.69, 28.58]], "largest_force_eV_per_A": 0.061}, "notes_on_the_results": {"warnings": ["Alone, the slab of GeO₂ has rearranged, moving an atom of O by 2.2 Å. Its bare levels are that slab's, and the work is measured against it.", "The method joins the film to the table's slab again only where under 0.5 J/m² of work is left, so this joined cell is the search's own, and may not be the lowest. A lower one would have a higher work, and could have another line-up and dipole.", "The comparison with measurements had each search's own bare slabs and joined cell, so it doesn't test a work that is found this way."]}, "run_times": ["structure search with the learned potential PET-MAD and D3 (202 atoms): 937 s on 16 vCPUs (AMD EPYC).", "r²SCAN+rVV10 potentials and edges of a bulk crystal in our DFT code, 2 runs (9 to 16 atoms): 4 to 6 s each on 16 vCPUs (AMD EPYC).", "HSE06 band edges of a bulk crystal in our DFT code, 2 runs (9 to 16 atoms): 9 to 13 s each on 16 vCPUs (AMD EPYC).", "r²SCAN+rVV10 relaxation of a slab in our DFT code, 5 runs (90 to 202 atoms): 96 to 1,104 s each on 16 vCPUs (AMD EPYC, Intel Xeon).", "r²SCAN+rVV10 single point of a slab in our DFT code, 5 runs (90 to 202 atoms): 33 to 361 s each on 16 vCPUs (AMD EPYC, Intel Xeon).", "r²SCAN+rVV10 single point of the table's slab in our DFT code (90 atoms): 41 s on 16 vCPUs (Intel Xeon).", "HSE06 band edges of GeO₂, at listed points and over the zone, in our DFT code (9 atoms): 12 s on 16 vCPUs (Intel Xeon).", "HSE06 band edges of Ta₃N₅, at listed points and over the zone, in our DFT code (16 atoms): 20 s on 16 vCPUs (AMD EPYC)."]}